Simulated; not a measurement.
{"material": "R-3 Y₆WO₁₂(01-12) on I4₁/amd ScVO₄(110)", "family": "junctions of semiconductors and insulators", "design": {"substrate": "ScVO4", "film": "Y6WO12", "fit": 1}, "method": "One abrupt interface between two stoichiometric slabs in vacuum, at 0 K, with the film strained to the substrate. Indices are on the axes of each space group's standard setting. Each crystal was relaxed beforehand in r²SCAN+rVV10 in VASP. The learned potential PET-MAD ranked its faces and endings, and with D3 chose the arrangement, and but for magnetic metals and some other magnets set the film's thinning and inner displacements and each slab's far face, which DFT holds as they are. r²SCAN+rVV10 in our DFT code (PAW, 480 eV, dipole correction) relaxed up to 6 Å on each side of the interface, and the same atoms of each slab alone, for up to three pairs of endings. The values are those of the pair with the highest work of separation less the cost of its two cuts, which is the potential's less what the bare slabs gain in DFT. Band edges are those of the unstrained bulk crystals in HSE06, plus any spin–orbit shift from r²SCAN in VASP, lined up by the atoms' potentials in each slab's middle, and followed to the interface along any field there.", "check_against_measurements": {"summary": "The valence offsets were compared with published measurements on 103 pairs, whatever face was measured, and the conduction offsets on 40, many of them derived from measured gaps. They were 0.91 and 0.93 eV off (root mean square). Half of the valence offsets were within 0.38 eV, but 19 missed by over 1 eV, and the worst by 3.9 eV. Sorted afterwards, those with a face that is said to be made neutral by a partly filled plane, or with a warning of a field, did no better than predicting no change, and those with a gap of over 6 eV were about 1.2 eV off. The work and the dipole are unchecked. About a fifth of the library was added after this comparison: most of its magnets, ordered alloys and semimetals, every crystal of over 24 atoms, and those with Pr, Nd or a noble gas.", "properties": {"valence offset": {"bar": "missed, with a mean error in a change of 0.92 eV, against a bar of 0.35 and 1.76 for predicting no change", "least_change_taken_as_resolved": "0.95 eV"}, "conduction offset": {"bar": "missed, with a mean error in a change of 0.70 eV, against a bar of 0.35 and 1.42 for predicting no change", "least_change_taken_as_resolved": "0.95 eV"}}}, "warnings": ["Nothing tests how far the two crystals would react in time, or whether this interface could be grown. Other faces, endings or oxygen contents can give very different values."], "caution": "Some of these results are doubtful; see the notes after them.", "substrate": {"formula": "ScVO4", "space_group": "I4_1/amd", "lattice_lengths_A": [6.775, 6.775, 6.118], "face": "(110)", "cells_in_the_ending": 1, "outer_planes_before_relaxing": "O₂, ScV at 0.9 Å, O₂ at 1.9 Å, O₂ at 2.4 Å", "on_the_relaxed_bare_face": "each element's outermost atom lies at a depth of 0.0 Å for O, 0.9 Å for V and 1.1 Å for Sc", "hse06_gap_eV": 4.14, "r2scan_rvv10_gap_without_spin_orbit_coupling_eV": 2.99, "spin_orbit_coupling_included": false, "bare_ionisation_energy_eV": 8.87, "bare_electron_affinity_eV": 4.73}, "film": {"formula": "Y6WO12", "space_group": "R-3", "lattice_lengths_A": [9.737, 9.737, 9.293], "face": "(01-12)", "cells_in_the_ending": 1, "outer_planes_before_relaxing": "Y, O₂ at 0.7 Å, YO₂ at 1.2 Å, YO₂ at 2.0 Å", "on_the_relaxed_bare_face": "each element's outermost atom lies at a depth of 0.0 Å for Y, 0.1 Å for O and 2.2 Å for W", "note": "The lattice lengths are the unstrained crystal's, and the bare levels the strained film's.", "hse06_gap_eV": 4.42, "r2scan_rvv10_gap_without_spin_orbit_coupling_eV": 3.46, "spin_orbit_coupling_included": true, "bare_ionisation_energy_eV": 5.56, "bare_electron_affinity_eV": 1.14}, "fit": "1 cell of Y₆WO₁₂(01-12) on 2 of ScVO₄(110), with [01-1-1] along [001], in 58.6 Å² and 191 atoms; the film is strained by −1.6% and −4.7% in the plane and +2.7% along its normal", "values": {"valence_offset_eV": 1.24, "conduction_offset_eV": 1.52, "work_of_separation_J_per_m2": 1.6, "shortest_distance_across_A": 2.0, "interface_dipole_eV": -2.07, "alignment": "staggered (type II), with the lower conduction edge in ScVO₄ and the higher valence edge in Y₆WO₁₂"}, "standard_errors": {}, "definitions": {"valence_offset_eV": "The film's valence edge less the substrate's.", "conduction_offset_eV": "The film's conduction edge less the substrate's.", "work_of_separation_J_per_m2": "The energy to part the interface into two relaxed slabs, with the film still strained.", "shortest_distance_across_A": "The shortest distance between an atom of the substrate and one of the film.", "interface_dipole_eV": "How far joining raises the film's levels against the substrate's, from where a common vacuum level puts them."}, "search": ["the learned potential PET-MAD, with D3's dispersion, relaxed 32 placings of 2 pairs of endings, and has a work of separation of 1.62 J/m² for this one", "ScVO₄ ends, before relaxing and in one cell of its face, in O₂, ScV at 0.9 Å, O₂ at 1.9 Å, O₂ at 2.4 Å", "Y₆WO₁₂ ends, before relaxing and in one cell of its face, in Y, O₂ at 0.7 Å, YO₂ at 1.2 Å, YO₂ at 2.0 Å"], "other_endings": ["in the same DFT with Y₆WO₁₂ ending in O, Y at 0.6 Å, O at 1.0 Å, YO₂ at 1.5 Å (the cut goes through a plane of YO₂, and leaves it partly filled, with O), which ranks 0.16 J/m² behind: valence offset +0.94 eV, conduction offset +1.22 eV, dipole −0.86 eV and work of separation 1.31 J/m², with a bare ionisation energy of 7.07 eV for Y₆WO₁₂ and O–Sc nearest across (its joined cell's furthest atom, of O, moved 2.58 Å; less sure, for a rearranged joined cell)"], "bonding": "shortest distance across 2.00 Å (O–Sc, the film's atom first); contacts within 1.17 times their covalent radii and 0.7 Å of both atoms' shortest: O–Sc 5.1 per nm² at 2.00–2.10 Å, Y–O 11.9 per nm² at 2.21–2.90 Å", "structure": {"cell_A": [[3.292, 5.156, 0.0], [-8.075, 5.156, 0.0], [0.0, 0.0, 53.76]], "symbols": "O O Sc V O O O O Sc V O O O O Sc V O O O O Sc V O O O O Sc V O O O O Sc V O O O O Sc V O O O O Sc V O O O O Sc V O O O O Sc V O O O O Sc V O O O O Sc V O O O O Sc V O O O O Sc V O O O O Sc V O O O O Sc V O O Y O O O Y O Y O O W O O Y O Y O O O Y Y O O O Y O Y O O W O O Y O Y O O O Y Y O O O Y O Y O O W O O Y O Y O O O Y Y O O O Y O Y O O W O O Y O Y O O O Y Y O O O Y O Y O O W O O Y O Y O O O Y", "substrate_atoms": 96, "positions_from_the_learned_potential_A": [[-3.72, 6.26, 6.86], [-1.03, 4.06, 6.86], [-5.23, 5.17, 7.96], [-1.19, 2.58, 7.7], [-5.0, 7.44, 8.67], [0.21, 2.88, 8.69], [-6.68, 5.58, 9.32], [1.9, 4.74, 9.32], [-6.43, 7.74, 10.17], [-2.39, 5.16, 10.22], [-0.19, 1.4, 11.15], [-4.58, 8.91, 11.14], [0.64, 3.74, 11.68], [-5.42, 6.57, 11.68], [-3.59, 7.73, 12.61], [-5.23, 5.16, 12.61], [-0.92, 4.73, 13.53], [-3.87, 5.58, 13.53], [-5.06, 8.16, 14.08], [0.28, 2.15, 14.08], [-2.39, 5.16, 15.0], [1.65, 2.58, 15.0], [1.45, 4.0, 15.93], [-6.24, 6.32, 15.93], [-3.4, 6.32, 16.47], [-1.39, 4.0, 16.47], [0.45, 5.16, 17.4], [-3.59, 7.73, 17.4], [-4.96, 7.31, 18.32], [0.17, 3.0, 18.32], [-6.71, 5.58, 18.87], [1.92, 4.73, 18.87], [1.65, 2.58, 19.79], [-2.39, 5.16, 19.79], [-0.18, 1.45, 20.69], [-4.61, 8.92, 20.74], [0.57, 3.8, 21.42], [-5.48, 6.63, 21.21], [-1.09, 2.52, 22.19], [-5.29, 5.19, 22.1], [-0.65, 4.93, 23.66], [-3.84, 5.62, 22.89], [-4.72, 8.1, 23.73], [0.43, 2.31, 23.73], [-7.89, 5.22, 24.91], [-6.13, 7.67, 24.56], [1.63, 3.95, 25.48], [-6.04, 6.27, 25.45], [-1.33, 1.1, 6.86], [-3.43, 9.22, 6.86], [0.45, 5.17, 7.96], [-3.58, 7.74, 7.7], [-2.61, 2.28, 8.67], [-2.18, 8.03, 8.69], [-1.0, 5.58, 9.32], [-3.78, 4.74, 9.32], [-4.04, 2.58, 10.17], [-8.07, 5.16, 10.22], [-2.58, 6.55, 11.15], [-2.19, 3.75, 11.14], [-5.05, 3.74, 11.68], [0.27, 6.57, 11.68], [-1.2, 2.58, 12.61], [0.45, 5.16, 12.61], [-6.6, 4.73, 13.53], [1.82, 5.58, 13.53], [-2.67, 3.0, 14.08], [-2.11, 7.31, 14.08], [3.29, 5.16, 15.0], [-0.75, 7.73, 15.0], [-4.23, 4.0, 15.93], [-0.55, 6.32, 15.93], [-1.0, 1.16, 16.47], [-3.78, 9.15, 16.47], [-5.23, 5.16, 17.4], [-1.2, 2.58, 17.4], [-2.56, 2.15, 18.32], [-2.22, 8.16, 18.32], [-1.02, 5.58, 18.87], [-3.76, 4.73, 18.87], [-0.75, 7.73, 19.79], [3.29, 5.16, 19.79], [-2.55, 6.6, 20.66], [-2.2, 3.77, 20.77], [-5.11, 3.74, 21.21], [0.26, 6.59, 21.47], [-3.53, 7.73, 22.11], [0.53, 5.2, 22.42], [-6.56, 4.86, 23.13], [2.01, 5.61, 23.14], [-2.41, 3.19, 23.75], [-2.06, 7.22, 23.56], [-2.61, 5.35, 24.44], [-3.97, 2.69, 24.41], [-4.43, 4.16, 25.08], [-0.4, 6.87, 25.71], [-1.25, 4.62, 46.9], [0.65, 3.86, 46.66], [-4.7, 4.31, 46.26], [-7.02, 6.04, 46.0], [2.5, 4.62, 45.75], [-1.61, 6.41, 46.07], [-3.57, 2.58, 45.08], [-4.45, 6.56, 44.8], [-1.74, 3.86, 45.04], [-5.68, 5.17, 44.99], [-1.66, 1.23, 44.96], [-3.75, 9.09, 44.54], [0.11, 2.48, 44.59], [1.54, 3.94, 43.95], [-2.6, 5.62, 43.89], [-4.46, 4.16, 43.7], [-6.5, 6.27, 43.33], [-0.65, 6.56, 43.31], [-4.94, 7.93, 42.92], [1.23, 5.71, 42.63], [-3.06, 7.04, 42.3], [-0.66, 2.38, 42.29], [-2.46, 4.37, 41.79], [-4.5, 2.93, 41.74], [2.79, 4.6, 41.64], [-7.0, 5.9, 41.03], [0.14, 4.64, 40.87], [-5.31, 7.25, 40.79], [-1.24, 3.35, 40.71], [-5.24, 4.61, 40.64], [-2.62, 2.06, 40.55], [-3.56, 5.96, 40.4], [-2.02, 7.28, 39.76], [2.03, 3.79, 39.68], [-0.01, 2.34, 39.63], [-1.87, 4.36, 39.18], [-7.46, 4.8, 39.11], [-0.41, 6.15, 38.78], [-5.61, 3.91, 38.47], [1.44, 5.27, 38.14], [-4.15, 5.7, 38.07], [-6.01, 7.72, 37.63], [0.03, 1.12, 37.57], [-4.0, 2.78, 37.5], [-2.46, 4.1, 36.85], [-3.4, 8.0, 36.69], [-0.78, 5.45, 36.61], [-4.78, 6.71, 36.54], [-0.7, 2.81, 36.46], [-6.16, 5.42, 36.37], [0.98, 4.16, 36.22], [2.52, 5.48, 35.58], [-1.52, 7.14, 35.51], [-3.55, 5.69, 35.45], [-5.41, 7.71, 35.0], [-2.93, 2.99, 34.93], [-3.95, 9.51, 34.6], [-1.07, 2.11, 34.29], [-5.39, 3.47, 33.97], [0.38, 3.9, 33.89], [-1.47, 5.92, 33.45], [-3.51, 4.47, 33.39], [0.53, 0.98, 33.32], [-6.0, 7.46, 32.68], [1.14, 6.2, 32.51], [-4.32, 8.81, 32.43], [-0.25, 4.91, 32.36], [-4.25, 6.16, 32.28], [-1.63, 3.62, 32.2], [-2.56, 7.51, 32.04], [-4.26, 3.64, 31.44], [3.01, 5.33, 31.29], [1.01, 3.88, 31.29], [-0.83, 5.85, 30.81], [-6.5, 6.37, 30.8], [-2.71, 2.53, 30.41], [-4.61, 5.48, 30.15], [-0.83, 1.66, 29.62], [-3.14, 7.15, 29.77], [-5.17, 9.32, 29.29], [1.09, 2.72, 29.31], [-3.01, 4.3, 29.11], [-1.59, 5.67, 28.37], [-5.74, 4.25, 28.67], [0.13, 6.98, 28.31], [-3.86, 8.25, 28.18], [0.12, 4.16, 27.86], [-5.23, 6.97, 28.26], [1.85, 5.6, 27.81], [-0.68, 1.44, 26.08], [-4.07, 3.57, 27.31], [-2.64, 7.3, 27.14], [-4.35, 9.33, 26.77], [-2.25, 4.67, 26.34], [-0.53, 3.52, 25.76]], "relaxed_positions_A": [[-3.72, 6.26, 6.86], [-1.03, 4.06, 6.86], [-5.23, 5.17, 7.96], [-1.19, 2.58, 7.7], [-5.0, 7.44, 8.67], [0.21, 2.88, 8.69], [-6.68, 5.58, 9.32], [1.9, 4.74, 9.32], [-6.43, 7.74, 10.17], [-2.39, 5.16, 10.22], [-0.19, 1.4, 11.15], [-4.58, 8.91, 11.14], [0.64, 3.74, 11.68], [-5.42, 6.57, 11.68], [-3.59, 7.73, 12.61], [-5.23, 5.16, 12.61], [-0.92, 4.73, 13.53], [-3.87, 5.58, 13.53], [-5.06, 8.16, 14.08], [0.28, 2.15, 14.08], [-2.39, 5.16, 15.0], [1.65, 2.58, 15.0], [1.45, 4.0, 15.93], [-6.24, 6.32, 15.93], [-3.4, 6.32, 16.47], [-1.39, 4.0, 16.47], [0.45, 5.16, 17.4], [-3.59, 7.73, 17.4], [-4.96, 7.31, 18.32], [0.17, 3.0, 18.32], [-6.71, 5.58, 18.87], [1.92, 4.73, 18.87], [1.65, 2.58, 19.79], [-2.39, 5.16, 19.79], [-0.18, 1.45, 20.67], [-4.61, 8.92, 20.73], [0.58, 3.8, 21.39], [-5.48, 6.62, 21.2], [-1.08, 2.53, 22.2], [-5.29, 5.19, 22.09], [-0.65, 4.92, 23.61], [-3.84, 5.6, 22.87], [-4.72, 8.08, 23.72], [0.42, 2.31, 23.7], [-7.9, 5.21, 24.92], [-6.14, 7.66, 24.53], [1.63, 3.96, 25.44], [-6.06, 6.28, 25.44], [-1.33, 1.1, 6.86], [-3.43, 9.22, 6.86], [0.45, 5.17, 7.96], [-3.58, 7.74, 7.7], [-2.61, 2.28, 8.67], [-2.18, 8.03, 8.69], [-1.0, 5.58, 9.32], [-3.78, 4.74, 9.32], [-4.04, 2.58, 10.17], [-8.07, 5.16, 10.22], [-2.58, 6.55, 11.15], [-2.19, 3.75, 11.14], [-5.05, 3.74, 11.68], [0.27, 6.57, 11.68], [-1.2, 2.58, 12.61], [0.45, 5.16, 12.61], [-6.6, 4.73, 13.53], [1.82, 5.58, 13.53], [-2.67, 3.0, 14.08], [-2.11, 7.31, 14.08], [3.29, 5.16, 15.0], [-0.75, 7.73, 15.0], [-4.23, 4.0, 15.93], [-0.55, 6.32, 15.93], [-1.0, 1.16, 16.47], [-3.78, 9.15, 16.47], [-5.23, 5.16, 17.4], [-1.2, 2.58, 17.4], [-2.56, 2.15, 18.32], [-2.22, 8.16, 18.32], [-1.02, 5.58, 18.87], [-3.76, 4.73, 18.87], [-0.75, 7.73, 19.79], [3.29, 5.16, 19.79], [-2.56, 6.6, 20.65], [-2.19, 3.77, 20.76], [-5.11, 3.74, 21.2], [0.24, 6.6, 21.45], [-3.52, 7.74, 22.11], [0.54, 5.2, 22.39], [-6.56, 4.85, 23.12], [2.01, 5.62, 23.11], [-2.41, 3.18, 23.73], [-2.07, 7.21, 23.54], [-2.6, 5.35, 24.44], [-3.97, 2.69, 24.38], [-4.43, 4.16, 25.06], [-0.41, 6.85, 25.65], [-1.26, 4.62, 46.88], [0.64, 3.85, 46.64], [-4.71, 4.3, 46.24], [-7.03, 6.04, 45.98], [2.49, 4.61, 45.74], [-1.61, 6.4, 46.06], [-3.58, 2.57, 45.07], [-4.45, 6.56, 44.78], [-1.75, 3.85, 45.03], [-5.69, 5.17, 44.97], [-1.67, 1.22, 44.94], [-3.76, 9.09, 44.53], [0.1, 2.48, 44.58], [1.53, 3.94, 43.93], [-2.61, 5.61, 43.87], [-4.47, 4.16, 43.69], [-6.5, 6.27, 43.32], [-0.66, 6.55, 43.3], [-4.94, 7.92, 42.91], [1.22, 5.7, 42.61], [-3.07, 7.04, 42.28], [-0.67, 2.37, 42.27], [-2.47, 4.37, 41.78], [-4.5, 2.92, 41.72], [2.78, 4.6, 41.62], [-7.0, 5.9, 41.02], [0.14, 4.64, 40.86], [-5.32, 7.25, 40.77], [-1.24, 3.35, 40.7], [-5.25, 4.61, 40.62], [-2.63, 2.06, 40.54], [-3.56, 5.96, 40.38], [-2.02, 7.28, 39.74], [2.02, 3.79, 39.67], [-0.02, 2.34, 39.61], [-1.87, 4.35, 39.16], [-7.47, 4.79, 39.09], [-0.42, 6.15, 38.77], [-5.61, 3.9, 38.45], [1.44, 5.26, 38.13], [-4.16, 5.7, 38.06], [-6.02, 7.72, 37.61], [0.03, 1.11, 37.55], [-4.01, 2.77, 37.48], [-2.47, 4.1, 36.84], [-3.4, 7.99, 36.68], [-0.78, 5.45, 36.6], [-4.79, 6.7, 36.52], [-0.71, 2.8, 36.44], [-6.17, 5.41, 36.36], [0.97, 4.16, 36.21], [2.51, 5.48, 35.56], [-1.52, 7.14, 35.49], [-3.56, 5.69, 35.43], [-5.42, 7.71, 34.98], [-2.93, 2.99, 34.92], [-3.96, 9.5, 34.59], [-1.08, 2.1, 34.28], [-5.4, 3.46, 33.95], [0.37, 3.9, 33.88], [-1.48, 5.92, 33.43], [-3.52, 4.47, 33.37], [0.52, 0.97, 33.3], [-6.01, 7.45, 32.66], [1.13, 6.19, 32.5], [-4.33, 8.8, 32.42], [-0.25, 4.9, 32.34], [-4.25, 6.16, 32.27], [-1.64, 3.61, 32.18], [-2.57, 7.51, 32.03], [-4.27, 3.64, 31.41], [3.0, 5.33, 31.29], [1.01, 3.87, 31.27], [-0.84, 5.84, 30.78], [-6.5, 6.36, 30.77], [-2.71, 2.52, 30.4], [-4.62, 5.47, 30.14], [-0.83, 1.66, 29.61], [-3.15, 7.15, 29.73], [-5.17, 9.31, 29.27], [1.08, 2.71, 29.31], [-3.02, 4.3, 29.09], [-1.59, 5.68, 28.37], [-5.74, 4.24, 28.65], [0.13, 6.98, 28.28], [-3.86, 8.23, 28.17], [0.12, 4.17, 27.84], [-5.24, 6.97, 28.22], [1.86, 5.6, 27.82], [-0.7, 1.44, 26.06], [-4.08, 3.57, 27.29], [-2.64, 7.29, 27.11], [-4.35, 9.33, 26.73], [-2.25, 4.66, 26.32], [-0.51, 3.51, 25.78]], "largest_force_eV_per_A": 0.031}, "notes_on_the_results": {"warnings": ["In the slab of Y₆WO₁₂, the elements' potentials have shifted from the bulk's by amounts that differ by 0.38 eV, and their mean places its edges.", "The joined cell has rearranged, moving an atom of O in Y₆WO₁₂ by 1.5 Å, and another search could end elsewhere.", "Alone, the slab of Y₆WO₁₂ has rearranged, moving an atom of O by 1.6 Å, much as in the joined cell. Its bare levels are that slab's, and the work is measured against it."]}, "run_times": ["structure search with the learned potential PET-MAD and D3 (191 atoms): 644 s on 16 vCPUs (AMD EPYC).", "r²SCAN+rVV10 potentials and edges of a bulk crystal in our DFT code, 2 runs (12 to 19 atoms): 6 to 7 s each on 16 vCPUs (AMD EPYC, Intel Xeon).", "HSE06 band edges of a bulk crystal in our DFT code (12 atoms): 10 s on 16 vCPUs (AMD EPYC).", "HSE06 band edges of a bulk crystal in our DFT code (19 atoms): 8 s on 60 vCPUs (AMD EPYC).", "r²SCAN+rVV10 relaxation of a slab in our DFT code, 5 runs (95 to 191 atoms): 71 to 651 s each on 16 vCPUs (Intel Xeon).", "r²SCAN+rVV10 single point of a slab in our DFT code, 5 runs (95 to 191 atoms): 43 to 514 s each on 16 vCPUs (Intel Xeon)."]}